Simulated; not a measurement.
{"formula": "FrLiMgSe2", "space_group": "I-4m2", "property": "orbital make-up of the electronic states", "method": {"name": "r²SCAN+rVV10, with Löwdin's projections of the states", "program": "our DFT code", "known_error": "In our tests on 61 crystals, our DFT code and VASP agreed within 0.05 eV on a centre and 1 point on a share nine times in ten, but another choice of orbitals often changes a share by 10 to 60% of itself, and typically moves a centre by 0.1 eV, or by 0.3 for an early metal's d and 0.7 for a metal's p."}, "notes": ["Our DFT code projects the states on free atoms' orbitals, made orthogonal by Löwdin's method, and our own script averages over energy, so counts and shares are approximate.", "A shell's centre is the mean energy of the middle 80% of its filled states, over all its element's atoms, and its marks are the means around their 10% and 90% points. Its count includes its share of the bonds, so a formally empty shell has one too.", "Energies are from the valence-band top, and states are counted down to −17 eV. A shell may have gaps between its marks, so its centre is a mean and needn't be a level. Weight in a distant band can pull a mark far out, and the centre too.", "The shares of the highest filled and the lowest empty state are means over any states that are degenerate with them. Those within 0.3 eV can differ, since a flatter band nearby can outweigh that state.", "These states are calculated without spin–orbit coupling, which would split Se 4p.", "The remaining notes are on the crystal's structure and ground state.", "Nearly all the compounds of Fr from which the hull is built are copies of like elements' compounds, so a missing competing phase is likelier than usual.", "The gap in r²SCAN+rVV10 is typically 20 to 30% too narrow, by our tests.", "With spin–orbit coupling a gap in r²SCAN+rVV10 is usually too narrow, so it needn't be nearer the real one than the gap without."], "caution": "Some of these results are doubtful; see the notes after them.", "values": {"filled_shells": {"Se 4p": {"electrons_per_atom": 5.4, "centre_eV": -1.09, "lower_mark_eV": -2.4, "upper_mark_eV": -0.2}}, "shares_within_0.3_eV_of_the_valence_band_top_percent": {"Se 4p": 97, "the rest": 3}, "shares_within_0.3_eV_of_the_conduction_band_bottom_percent": {"Se 4p": 5, "the rest": 95}, "shares_of_the_highest_filled_state_percent": {"Se 4p": 98, "the rest": 2}, "shares_of_the_lowest_empty_state_percent": {"Se 4p": 2, "the rest": 98}}, "structure": {"cell": {"a": 4.352, "c": 14.761}, "sites": [["Fr", "2a", 0, 0, 0], ["Li", "2c", 0, 0.5, 0.25], ["Mg", "2d", 0, 0.5, 0.75], ["Se", "4e", 0, 0, 0.3447]], "relaxed_in": "r²SCAN+rVV10", "starting_structure": "a guess, made by putting other elements into another crystal's structure, with its cell estimated from like compounds, by learned potentials and a fit to DFT's volumes"}, "ground_state": {"method": "r²SCAN+rVV10", "program": "our DFT code", "energy_above_hull_meV_per_atom": 0, "magnetic_order": "none"}, "notes_on_the_results": {"notes": ["The rest of the states lies in shells that aren't named, such as most elements' outer s, or in no orbital, as between the atoms. At the conduction-band bottom it is so large that the named shells are a poor description. Most metals' empty p shells aren't projected on, so their neighbours' counts and shares take in part of that weight."]}, "run_times": {"this_property": ["Our DFT code, r²SCAN+rVV10 single point with density of states (5 atoms, 6×6×6 k-mesh, 13×13×13 k-mesh for the density of states): 12 s on 16 vCPUs (AMD EPYC)."]}}